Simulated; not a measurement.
{"formula": "Ba3Cu11", "space_group": "Immm", "property": "orbital make-up of the electronic states", "method": {"name": "r²SCAN, with Löwdin's projections of the states", "program": "our DFT code", "known_error": "In our tests on 61 crystals, our DFT code and VASP agreed within 0.05 eV on a centre and 1 point on a share nine times in ten, but another choice of orbitals often changes a share by 10 to 60% of itself, and typically moves a centre by 0.1 eV, or by 0.3 for an early metal's d and 0.7 for a metal's p."}, "notes": ["Our DFT code projects the states on free atoms' orbitals, made orthogonal by Löwdin's method, and our own script averages over energy, so counts and shares are approximate.", "A shell's centre is the mean energy of the middle 80% of its filled states, over all its element's atoms, and its marks are the means around their 10% and 90% points. Its count includes its share of the bonds, so a formally empty shell has one too.", "Energies are from the Fermi level, and states are counted down to −12 eV, or −17 for Ba 5p. A shell may have gaps between its marks, so its centre is a mean and needn't be a level. Weight in a distant band can pull a mark far out, and the centre too.", "Densities of states are of both spins, and are converged to about 5%, except beside narrow peaks and in dips. Those at the Fermi level are averaged over about 0.1 eV, so beside a steep edge they take in its tail.", "The empty d shell of Ba is projected on for the shares, and not for the counts.", "The d shell of Ba is wide enough to take in part of the neighbours' states, so its weight at the Fermi level can be too high.", "These states are calculated without spin–orbit coupling, which would split Ba 5p."], "caution": "Some of these results are doubtful; see the notes after them.", "values": {"filled_shells": {"Ba 5p": {"electrons_per_atom": 6.0, "centre_eV": -13.95, "lower_mark_eV": -14.6, "upper_mark_eV": -13.2}, "Cu 3d": {"electrons_per_atom": 9.8, "centre_eV": -2.97, "lower_mark_eV": -4.1, "upper_mark_eV": -2.0}}, "states_at_the_fermi_level_per_eV_per_atom": 0.4, "mean_states_per_eV_per_atom_in_ranges_from_the_fermi_level": {"−1.5 to 0 eV": 0.36, "−0.3 to 0 eV": 0.34, "0 to 0.3 eV": 0.39, "0 to 1.5 eV": 0.54}, "shares_at_the_fermi_level_percent": {"Ba 5d": 35, "Cu 3d": 17, "the rest": 48}, "states_at_the_fermi_level_per_eV_per_atom_of_its_element": {"Ba 5d": 0.65, "Cu 3d": 0.087}}, "structure": {"cell": {"a": 4.184, "b": 10.46, "c": 12.37}, "sites": [["Ba", "2a", 0, 0, 0], ["Ba", "4i", 0, 0, 0.3038], ["Cu", "2d", 0.5, 0, 0.5], ["Cu", "4h", 0, 0.2269, 0.5], ["Cu", "8l", 0, 0.2855, 0.1018], ["Cu", "8l", 0, 0.2859, 0.3035]], "relaxed_in": "r²SCAN", "starting_structure": "a guess, made by putting other elements into a known structure and scaling its cell"}, "ground_state": {"method": "r²SCAN", "program": "our DFT code", "energy_above_hull_meV_per_atom": 43, "magnetic_order": "none"}, "notes_on_the_results": {"notes": ["Within 1.5 eV of the Fermi level the density of states, per eV and atom and averaged over about 0.1 eV, is highest (0.84) at +1.35 eV. Within 1.5 eV of the Fermi level it is lowest (0.28) at −1.20 eV.", "The rest of the states lies in shells that aren't named, such as most elements' outer s, or in no orbital, as between the atoms. At the Fermi level it is so large that the named shells are a poor description. Most metals' empty p shells aren't projected on, so their neighbours' counts and shares take in part of that weight.", "The remaining notes are on the crystal's structure and ground state.", "The crystal's relaxation moved far from the starting structure."]}, "run_times": {"this_property": ["Our DFT code, r²SCAN single point with density of states, 2 runs (14 atoms, 9×9×9 k-mesh, 17×17×17 k-mesh for the density of states): 2.1 to 2.5 min each on 16 vCPUs (AMD EPYC).", "Of these, the runs added for the analysis of the shells (methods run: r²SCAN) used 39 vCPU-minutes.", "Of these, the runs added for the analysis of the Fermi level (methods run: r²SCAN) used 34 vCPU-minutes.", "A calculation may also rest on runs that weren't added for it."]}}